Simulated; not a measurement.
{"property": "local vibrational modes of a defect", "host": "β-Ga₂O₃", "formula": "Ga2O3", "defect": "C on a site of O paired with Zn on a site of Ga", "symbol": "C_O–Zn_Ga", "charge": "0", "space_group_of_the_host": "C2/m", "series": ["Local modes of C on a site of O paired with another defect, in β-Ga₂O₃", "Local modes of C_O–Zn_Ga in β-Ga₂O₃, by charge", "Local modes of C_O–Zn_Ga(0) across hosts"], "method": "Every value is calculated by DFT, and not measured, in the plane-wave PAW program VASP 6.6.1, and is in the meta-GGA r²SCAN unless it's under another method's name. The cell has 80 sites, on the lattice of r²SCAN in our DFT code, with one mean-value k-point, a cutoff of 500 eV and the PAW files C_GW_new, Ga_d_GW, O_GW_new and Zn_GW. Each run began with a rough one in PBEsol. The form and spin that it starts from were the lowest at this charge in HSE06, in a search of many sites, shapes and spins in our DFT code, on an earlier build, in which this charge is stable for some Fermi levels. That leaves out states whose carrier spreads into the host's bands. Such a search misses a lower form in about 4% of cases. r²SCAN relaxed that start, and moved the light atom (C#1) by ±0.02 Å along three axes. The other force constants began as the perfect supercell's in r²SCAN, with guessed springs for new bonds. Those that a local mode needs were then calculated, by further moves along it, until at least 95% of it lay along calculated moves. That analysis is by our own code. To compare methods, the screened hybrid HSE06 and the GGAs PBEsol and RPBE were each set to relax the defect in that cell, and to move it there along the highest of those modes, up to three (only the highest of a degenerate set), allowing for a small change in their shape. All keep that one lattice. Each method's own would change its values. There is no dispersion term, spin–orbit coupling, temperature or zero-point expansion of the lattice.", "lab_check": "For modes of heavier atoms, r²SCAN passed a check against 45 measured lines in semiconductors, with none in an oxide. It found no mode for one. Its harmonic values of the rest were 2.0% off on average and 9% at worst, and its changes between defects in one host were 8% off, with the right sign in 269 of the 270 that were over 3%. HSE06 was about 2% off, and PBEsol and RPBE 3 to 4% too low. Over both H and heavier atoms, 45 isotope shifts were 4.6% off. Most of the measured lines were read in abstracts, reviews and tables, and no mode in a gap of the host's bands was among them.", "known_error": "In 95 defects in oxides, nitrides and other crystals with wide gaps, a cell of about twice this size changed local modes by 0.5% on average and 2.6% at most, but for one that relaxed otherwise. A 2×2×2 k-mesh changed those of about 120 defects by 0.2% on average and 3% at most. Harder PAW files at 950 eV changed 115 defects' modes by 0.5% on average and 7% at most. Moving every atom changed three defects' by at most 0.2%. A mode near a band's edge can count as local in one cell and not in another, and one can be missed if it's weakly localised, above all in a gap, or if it lies mostly on a displaced neighbour. Under 1,000 cm⁻¹ HSE06's values, which come from its forces, are now and then rough. ", "definitions": "A local mode here lies outside the perfect crystal's phonon bands (over 1% above their top, or in a gap and 2.5% clear of them), and has at least 30% of its kinetic energy on the light atoms and their neighbours. The defect's other atoms may have modes of their own, which are given apart, and only where they were calculated and lie over 2% above the bands. The point group is that of the atoms within about 3 Å of the defect, to 0.05 Å. Modes that it makes degenerate are given as one, at their mean, since the cell's shape and its k-points can split them, and can lower the point group too. Wavenumbers are harmonic unless they're called anharmonic, and are for each element's commonest isotope. Whether a mode shows in infrared absorption or Raman scattering isn't calculated. A light atom's force constants and own wavenumbers are with every other atom held, along its three principal axes, and aren't lines of a spectrum. Its quartiles are those of the wavenumbers among which its kinetic energy along that axis is shared once all atoms move. Inside the host's bands these are rough, since they rest mostly on the perfect crystal's force constants, and are no sharp lines. A small v is a vacancy.", "notes": ["In the search this charge was stable over less than 0.15 eV of Fermi levels in HSE06, so it may not occur in equilibrium."], "structure_in_r²SCAN": {"shape": "One C lies 0.70 Å from a 3-fold site of O, with 1 O at 1.48 Å, 2 Ga at 1.99 to 2.00 Å and 1 Zn at 2.11 Å. One Zn lies on a 4-fold site of Ga, with 3 O at 1.88 to 1.95 Å and 1 C at 2.11 Å. Those two atoms are 2.11 Å apart.", "point_group": "C1", "atoms_Å": {"C#1": "0.000 0.000 0.000", "O#2": "-0.357 -0.043 1.437", "Ga#3": "-1.044 1.405 -0.949", "Ga#4": "1.966 -0.091 -0.361", "Zn#5": "-1.045 -1.538 -1.001"}, "largest_force_left_eV/Å": 0.006}, "electrons_in_r²SCAN": {"net_spin_μB": 1, "moments_in_the_atoms'_spheres_μB": {"C#1": 0.41, "Zn#5": 0.1}, "least_gap_within_one_spin_at_the_k_point_eV": 1.74, "energies_of_other_net_spins_above_it_unrelaxed_eV": {"3 μB": 3.32}}, "top_of_the_host's_phonon_bands_in_r²SCAN": "809 cm⁻¹, from the force constants of a perfect cell of 170 sites. Those lack the long-range field of the longest longitudinal optical waves, which may lie higher, or in a gap. Without that field a gap among the optical bands can also close, and a mode in it then isn't listed.", "local_modes": [{"r²SCAN_wavenumber_cm⁻¹": 833, "degeneracy": 1, "lies": "3% above the host's phonon bands, but so near them that the longest longitudinal optical waves, which the cell lacks, may reach it", "motion": "It mainly stretches O#2–C#1.", "shares_of_its_kinetic_energy": {"C#1": 0.62, "O#2": 0.28}, "moves_for_a_longest_of_1": {"C#1": "0.42 0.08 -0.90", "O#2": "-0.18 -0.04 0.56"}, "changes_of_bonds_with_those_moves": {"C#1–O#2": 1.56, "C#1–Ga#3": -0.29, "C#1–Ga#4": -0.62, "C#1–Zn#5": -0.18}, "isotopes_in_r²SCAN": [{"change": "¹³C in place of ¹²C at C#1", "no_value": "It then mixes with other modes, or no longer counts as local."}, {"change": "¹⁸O in place of ¹⁶O at O#2", "wavenumber_cm⁻¹": 821, "shift_cm⁻¹": -12.6}], "by_method_cm⁻¹": {"r²SCAN": 833, "HSE06": 927, "PBEsol": 862, "RPBE": 832}, "methods'_range_as_%_of_their_mean": 11.0}], "light_atoms_in_r²SCAN": [{"atom": "C#1", "neighbours_Å": {"O#2": 1.482, "Ga#3": 1.991, "Ga#4": 2.001, "Zn#5": 2.112}, "principal_axes": [{"axis": "-0.95 0.31 0.04", "force_constant_eV/Å²": 23.5, "own_wavenumber_cm⁻¹": 730, "quartiles_cm⁻¹": [760, 770, 780]}, {"axis": "-0.05 -0.27 0.96", "force_constant_eV/Å²": 22.2, "own_wavenumber_cm⁻¹": 710, "quartiles_cm⁻¹": [430, 830, 830]}, {"axis": "0.31 0.91 0.27", "force_constant_eV/Å²": 12.6, "own_wavenumber_cm⁻¹": 534, "quartiles_cm⁻¹": [490, 570, 570]}]}], "bonds_by_method_Å": {"C#1–O#2": {"r²SCAN": 1.482, "HSE06": 1.452, "PBEsol": 1.46, "RPBE": 1.476}}, "host_crystal": {"primitive_cell_Å": ["0.0000 3.0398 0.0000", "-1.3888 0.0000 5.6410", "6.1283 -1.5199 0.0022"], "supercell_matrices": {"80 sites": [[-1, 1, -1], [2, 0, -1], [-3, -1, -1]]}}, "run_times": ["r²SCAN relaxation, force constants and local modes, in VASP, in the small cell (80 atoms): 8,544 s on 16 vCPUs (AMD EPYC).", "HSE06 relaxation and displacements, in VASP, in the small cell (80 atoms): 5,076 s on 32 vCPUs (AMD EPYC).", "PBEsol relaxation and displacements, in VASP, in the small cell (80 atoms): 1,613 s on 16 vCPUs (AMD EPYC).", "RPBE relaxation and displacements, in VASP, in the small cell (80 atoms): 929 s on 16 vCPUs (AMD EPYC).", "r²SCAN single point at another spin, in VASP, in the small cell (80 atoms): 296 s on 16 vCPUs (Intel Xeon)."]}